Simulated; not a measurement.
{"formula": "La6HgGe2S14", "space_group": "P3", "property": "orbital make-up of the electronic states", "method": {"name": "r²SCAN, with Löwdin's projections of the states", "program": "our DFT code", "known_error": "In our tests on 61 crystals, our DFT code and VASP agreed within 0.05 eV on a centre and 1 point on a share nine times in ten, but another choice of orbitals often changes a share by 10 to 60% of itself, and typically moves a centre by 0.1 eV, or by 0.3 for an early metal's d and 0.7 for a metal's p."}, "notes": ["Our DFT code projects the states on free atoms' orbitals, made orthogonal by Löwdin's method, and our own script averages over energy, so counts and shares are approximate.", "A shell's centre is the mean energy of the middle 80% of its filled states, over all its element's atoms, and its marks are the means around their 10% and 90% points. Its count includes its share of the bonds, so a formally empty shell has one too.", "Energies are from the valence-band top, and states are counted down to −12 eV, or −17 for La 5d, Hg 5d, Ge 4s, Ge 4p and S 3p. A shell may have gaps between its marks, so its centre is a mean and needn't be a level. Weight in a distant band can pull a mark far out, and the centre too.", "The shares of the highest filled and the lowest empty state are means over any states that are degenerate with them. Those within 0.3 eV can differ, since a flatter band nearby can outweigh that state.", "The rest of the states lies in shells that aren't named, such as most elements' outer s, or in no orbital, as between the atoms. Most metals' empty p shells aren't projected on, so their neighbours' counts and shares take in part of that weight.", "The d shell of La is wide enough to take in part of the neighbours' states, so its weight in the filled states can be too high.", "The f shell of La is empty in the free atom, so its count is mixed in from other states, and its weight in the filled states depends much on the projection.", "r²SCAN puts the empty f levels of La too low, so their share of the lowest empty states can be too high.", "These states are calculated without spin–orbit coupling, which would split Hg 5d.", "The remaining notes are on the crystal's structure and ground state.", "The gap in r²SCAN is typically 20 to 30% too narrow, by our tests."], "structure": {"cell": {"a": 10.427, "c": 5.861}, "sites": [["La", "3d", 0.1239, 0.3557, 0], ["La", "3d", 0.3584, 0.2332, 0.4949], ["Hg", "1a", 0, 0, 0.7372], ["Ge", "1b", "1/3", "2/3", 0.4169], ["Ge", "1c", "2/3", "1/3", 0.9091], ["S", "1b", "1/3", "2/3", 0.7887], ["S", "1c", "2/3", "1/3", 0.282], ["S", "3d", 0.0911, 0.2583, 0.5185], ["S", "3d", 0.1098, 0.5877, 0.2655], ["S", "3d", 0.256, 0.1678, 0.008], ["S", "3d", 0.5216, 0.1095, 0.7605]], "relaxed_in": "r²SCAN", "starting_structure": "a guess, made by putting other elements into another crystal's structure, and relaxing or resizing it with learned potentials"}, "values": {"filled_shells": {"La 5d": {"electrons_per_atom": 1.7, "centre_eV": null, "lower_mark_eV": null, "upper_mark_eV": -1.1}, "La 4f": {"electrons_per_atom": 0.2, "centre_eV": -1.47, "lower_mark_eV": -4.0, "upper_mark_eV": -0.4}, "Hg 5d": {"electrons_per_atom": 9.9, "centre_eV": -6.38, "lower_mark_eV": -6.5, "upper_mark_eV": -5.4}, "Ge 4s": {"electrons_per_atom": 1.2, "centre_eV": -10.01, "lower_mark_eV": -13.8, "upper_mark_eV": -6.6}, "Ge 4p": {"electrons_per_atom": 2.2, "centre_eV": null, "lower_mark_eV": null, "upper_mark_eV": -2.9}, "S 3p": {"electrons_per_atom": 4.7, "centre_eV": -2.09, "lower_mark_eV": -4.6, "upper_mark_eV": -0.7}}, "shares_within_0.3_eV_of_the_valence_band_top_percent": {"S 3p": 86, "Hg 5d": 5, "La 5d": 4, "La 4f": 3, "the rest": 3}, "shares_within_0.3_eV_of_the_conduction_band_bottom_percent": {"La 5d": 30, "S 3p": 22, "La 4f": 13, "Ge 4s": 5, "Ge 4p": 1, "the rest": 29}, "shares_of_the_highest_filled_state_percent": {"S 3p": 88, "Hg 5d": 4, "La 5d": 3, "La 4f": 2, "the rest": 3}, "shares_of_the_lowest_empty_state_percent": {"La 5d": 63, "La 4f": 11, "S 3p": 6, "Ge 4p": 1, "the rest": 19}}, "ground_state": {"method": "r²SCAN", "program": "our DFT code", "energy_above_hull_meV_per_atom": 0, "magnetic_order": "none"}, "notes_on_the_results": {"notes": ["Part of La 5d lies far down, among the s bands, which pull its lower mark down to −11.8 eV, and can pull its centre too, which comes out at −3.48 eV, so neither is given as a value.", "Part of Ge 4p lies far down, among the s bands, which pull its lower mark down to −12.4 eV, and can pull its centre too, which comes out at −6.48 eV, so neither is given as a value."]}, "run_times": {"this_property": ["Our DFT code, r²SCAN single point with density of states (23 atoms, 45 k-points, 360-point k-mesh for the density of states): 91 s on 16 vCPUs (Intel Xeon)."]}}